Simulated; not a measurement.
{"series": "Ti at the Σ11 (332)[1-10] symmetric tilt boundary of fcc metals", "what_changes": "the host", "about": "These values are gathered from the members' own records, and the series may have further members that aren't given here. A pair of members is compared in the methods that have both. The methods disagree on it if two put it in opposite orders, each by more than any stated margin, and it's otherwise too close to tell if one is within that margin. Signs are counted likewise. A percentage is null where the mean size is within the margin. Agreement between methods doesn't show that they're right.", "quantities": [{"quantity": "segregation energy, in eV: the guest's lowest form at the boundary less its lowest in the bulk, so negative where it's bound", "methods_and_checks": ["r²SCAN relaxations, from a learned potential's search, with the other methods as single points on those structures, scaled to their own lattices. They're at 0 K, with one guest in a small periodic cell. In our tests on 14 cases in metals, twice the area moved the lowest segregation energy by 0.04 eV on average (6% of the mean size, and at most 0.20 eV), and the change in the work of separation by 0.05 eV on average (5% of the mean size, and at most 0.39 eV). Harder searches on other potentials found a form over 0.05 eV lower, in the bulk or at the boundary, in none of 40 random cases, and on the faces in 1 of 40. This sort missed its lab check, of segregation energies in metals. Differences between guests' enthalpies in one metal were off by 0.43 eV, or 139% of their measured size. The median of three of our higher-energy boundaries stood for a polycrystal. Ours is the lowest site's energy at 0 K, while a measurement is made hot, and averages over many sites."], "members": [{"member": "Al", "note": "In our tests transition metals in aluminium still felt their images in cells of this size, so the values may be off by about 0.1 eV, which can be all of a weak binding.", "r²SCAN": -0.11, "PBEsol": -0.05, "RPBE": -0.05}, {"member": "Cu", "r²SCAN": -0.31, "PBEsol": -0.32, "RPBE": -0.23}], "agreement": {"margin": 0.05, "all methods": {"on_each_member's_sign": {"agree": 1, "disagree": 0, "too_close_to_tell": 1}, "on_each_pair's_order": {"agree": 1, "disagree": 0}}, "PBEsol against r²SCAN": {"on_each_member's_sign": {"agree": 1, "disagree": 0, "too_close_to_tell": 1}, "on_each_pair's_order": {"agree": 1, "disagree": 0}, "mean_difference": 0.025, "mean_absolute_difference_as_percent_of_the_mean_size": 16.7, "mean_absolute_difference_in_changes_between_members_as_percent_of_their_mean_size": 35.0}, "RPBE against r²SCAN": {"on_each_member's_sign": {"agree": 1, "disagree": 0, "too_close_to_tell": 1}, "on_each_pair's_order": {"agree": 1, "disagree": 0}, "mean_difference": 0.07, "mean_absolute_difference_as_percent_of_the_mean_size": 33.3, "mean_absolute_difference_in_changes_between_members_as_percent_of_their_mean_size": 10.0}}}, {"quantity": "change in the ideal work of separation, in eV for each guest, when the boundary is parted into two free faces, with the guest in its lowest form on or just under either face", "methods_and_checks": ["r²SCAN relaxations, from a learned potential's search, with the other methods as single points on those structures, scaled to their own lattices. They're at 0 K, with one guest in a small periodic cell. In our tests on 14 cases in metals, twice the area moved the lowest segregation energy by 0.04 eV on average (6% of the mean size, and at most 0.20 eV), and the change in the work of separation by 0.05 eV on average (5% of the mean size, and at most 0.39 eV). Harder searches on other potentials found a form over 0.05 eV lower, in the bulk or at the boundary, in none of 40 random cases, and on the faces in 1 of 40. This sort passed its lab check, of the sign of a guest's effect on cohesion in metals. Most of those measurements are loose, and the size of the change is unchecked."], "members": [{"member": "Al", "note": "In our tests transition metals in aluminium still felt their images in cells of this size, so the values may be off by about 0.1 eV, which can be all of a weak binding.", "r²SCAN": 0.13, "PBEsol": 0.17, "RPBE": 0.16}, {"member": "Cu", "r²SCAN": 0.12, "PBEsol": 0.14, "RPBE": 0.07}], "agreement": {"margin": 0.05, "all methods": {"on_each_member's_sign": {"agree": 2, "disagree": 0}, "on_each_pair's_order": {"agree": 0, "disagree": 0, "too_close_to_tell": 1}}, "PBEsol against r²SCAN": {"on_each_member's_sign": {"agree": 2, "disagree": 0}, "on_each_pair's_order": {"agree": 0, "disagree": 0, "too_close_to_tell": 1}, "mean_difference": 0.03, "mean_absolute_difference_as_percent_of_the_mean_size": 24.0, "mean_absolute_difference_in_changes_between_members_as_percent_of_their_mean_size": null}, "RPBE against r²SCAN": {"on_each_member's_sign": {"agree": 2, "disagree": 0}, "on_each_pair's_order": {"agree": 0, "disagree": 0, "too_close_to_tell": 1}, "mean_difference": -0.01, "mean_absolute_difference_as_percent_of_the_mean_size": 32.0, "mean_absolute_difference_in_changes_between_members_as_percent_of_their_mean_size": null}}}]}